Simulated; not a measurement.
{"formula": "Y4CuS2", "space_group": "Cmcm", "property": "orbital make-up of the electronic states", "method": {"name": "r²SCAN, with Löwdin's projections of the states", "program": "our DFT code", "known_error": "In our tests on 61 crystals, our DFT code and VASP agreed within 0.05 eV on a centre and 1 point on a share nine times in ten, but another choice of orbitals often changes a share by 10 to 60% of itself, and typically moves a centre by 0.1 eV, or by 0.3 for an early metal's d and 0.7 for a metal's p."}, "notes": ["Our DFT code projects the states on free atoms' orbitals, made orthogonal by Löwdin's method, and our own script averages over energy, so counts and shares are approximate.", "A shell's centre is the mean energy of the middle 80% of its filled states, over all its element's atoms, and its marks are the means around their 10% and 90% points. Its count includes its share of the bonds, so a formally empty shell has one too.", "Energies are from the Fermi level, and states are counted down to −12 eV, or −17 for Y 4d and S 3p. A shell may have gaps between its marks, so its centre is a mean and needn't be a level. Weight in a distant band can pull a mark far out, and the centre too.", "Densities of states are of both spins, and are converged to about 5%, except beside narrow peaks and in dips. Those at the Fermi level are averaged over about 0.1 eV, so beside a steep edge they take in its tail.", "The rest of the states lies in shells that aren't named, such as most elements' outer s, or in no orbital, as between the atoms. Most metals' empty p shells aren't projected on, so their neighbours' counts and shares take in part of that weight.", "The d shell of Y is wide enough to take in part of the neighbours' states, so its weight in the filled states and at the Fermi level can be too high."], "structure": {"cell": {"a": 3.864, "b": 12.677, "c": 13.533}, "sites": [["Y", "4a", 0, 0, 0], ["Y", "4c", 0, 0.4473, 0.25], ["Y", "8f", 0, 0.276, 0.6231], ["Cu", "4c", 0, 0.113, 0.25], ["S", "8f", 0, 0.3625, 0.0607]], "relaxed_in": "r²SCAN", "starting_structure": "a guess, made by putting other elements into another crystal's structure, and relaxing or resizing it with learned potentials"}, "values": {"filled_shells": {"Y 4d": {"electrons_per_atom": 2.1, "centre_eV": -2.28, "lower_mark_eV": null, "upper_mark_eV": -0.3}, "Cu 3d": {"electrons_per_atom": 9.7, "centre_eV": -3.07, "lower_mark_eV": -3.2, "upper_mark_eV": -2.9}, "S 3p": {"electrons_per_atom": 4.6, "centre_eV": -5.17, "lower_mark_eV": -6.0, "upper_mark_eV": -4.2}}, "states_at_the_fermi_level_per_eV_per_atom": 0.47, "mean_states_per_eV_per_atom_in_ranges_from_the_fermi_level": {"−1.5 to 0 eV": 0.65, "−0.3 to 0 eV": 0.58, "0 to 0.3 eV": 0.65, "0 to 1.5 eV": 0.58}, "shares_at_the_fermi_level_percent": {"Y 4d": 77, "S 3p": 3, "Cu 3d": 3, "the rest": 17}, "states_at_the_fermi_level_per_eV_per_atom_of_its_element": {"Y 4d": 0.63, "Cu 3d": 0.088, "S 3p": 0.052}}, "ground_state": {"method": "r²SCAN", "program": "our DFT code", "energy_above_hull_meV_per_atom": 8, "magnetic_order": "none"}, "notes_on_the_results": {"notes": ["Part of Y 4d lies far down, among the s bands, which pull its lower mark down to −7.7 eV, so that isn't given as a value.", "Within 1.5 eV of the Fermi level the density of states, per eV and atom and averaged over about 0.1 eV, is highest (1.31) at −0.90 eV. It stays above half of that from −1.08 to −0.58 eV. Within 1.5 eV of the Fermi level it is lowest (0.15) at the lower end of that range."]}, "run_times": {"this_property": ["Our DFT code, r²SCAN single point with density of states (14 atoms, 300 k-points, 1,620-point k-mesh for the density of states): 49 s on 16 vCPUs (AMD EPYC)."]}}